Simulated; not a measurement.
{"material": "Fd-3m Ge(100) on P6₃mc BeO(10-10)", "family": "junctions of semiconductors and insulators", "design": {"substrate": "BeO", "film": "Ge", "fit": 1}, "method": "One abrupt interface between two stoichiometric slabs in vacuum, at 0 K, with the film strained to the substrate. Indices are on the axes of each space group's standard setting. Each crystal was relaxed beforehand in r²SCAN+rVV10 in VASP. The learned potential PET-MAD ranked its faces and endings, and with D3 chose the arrangement, and but for magnetic metals and some other magnets set the film's thinning and inner displacements and each slab's far face, which DFT holds as they are. r²SCAN+rVV10 in our DFT code (PAW, 480 eV, dipole correction) relaxed up to 6 Å on each side of the interface, and the same atoms of each slab alone, for up to three pairs of endings. The values are those of the pair with the highest work of separation less the cost of its two cuts, which is the potential's less what the bare slabs gain in DFT. Band edges are those of the unstrained bulk crystals in HSE06, plus any spin–orbit shift from r²SCAN in VASP, lined up by the atoms' potentials in each slab's middle, and followed to the interface along any field there.", "check_against_measurements": {"summary": "The valence offsets were compared with published measurements on 103 pairs, whatever face was measured, and the conduction offsets on 40, many of them derived from measured gaps. They were 0.91 and 0.93 eV off (root mean square). Half of the valence offsets were within 0.38 eV, but 19 missed by over 1 eV, and the worst by 3.9 eV. Sorted afterwards, those with a face that is said to be made neutral by a partly filled plane, or with a warning of a field, did no better than predicting no change, and those with a gap of over 6 eV were about 1.2 eV off. The work and the dipole are unchecked. About a fifth of the library was added after this comparison: most of its magnets, ordered alloys and semimetals, every crystal of over 24 atoms, and those with Pr, Nd or a noble gas.", "properties": {"valence offset": {"bar": "missed, with a mean error in a change of 0.92 eV, against a bar of 0.35 and 1.76 for predicting no change", "least_change_taken_as_resolved": "0.95 eV"}, "conduction offset": {"bar": "missed, with a mean error in a change of 0.70 eV, against a bar of 0.35 and 1.42 for predicting no change", "least_change_taken_as_resolved": "0.95 eV"}}}, "known_limit": "Our DFT code often warns that a k-mesh, which is shifted off Γ, lacks the crystal's symmetry. For 107 bulk crystals with that warning, the HSE06 gaps were within 0.1 eV of VASP's. Its effect on the slabs is untested.", "warnings": ["Nothing tests how far the two crystals would react in time, or whether this interface could be grown. Other faces, endings or oxygen contents can give very different values."], "substrate": {"formula": "BeO", "space_group": "P6_3mc", "lattice_lengths_A": [2.689, 2.689, 4.366], "face": "(10-10)", "cells_in_the_ending": 1, "outer_planes_before_relaxing": "BeO, BeO at 0.8 Å, BeO at 2.3 Å", "on_the_relaxed_bare_face": "each element's outermost atom lies at a depth of 0.0 Å for O and 0.2 Å for Be", "hse06_gap_eV": 9.59, "r2scan_rvv10_gap_without_spin_orbit_coupling_eV": 8.51, "spin_orbit_coupling_included": false, "bare_ionisation_energy_eV": 8.48, "bare_electron_affinity_eV": -1.11}, "film": {"formula": "Ge", "space_group": "Fd-3m", "lattice_lengths_A": [5.658, 5.658, 5.658], "face": "(100)", "cells_in_the_ending": 1, "outer_planes_before_relaxing": "Ge, Ge at 1.4 Å, Ge at 2.8 Å", "note": "The lattice lengths are the unstrained crystal's, and the bare levels the strained film's.", "hse06_gap_eV": 0.67, "r2scan_rvv10_gap_without_spin_orbit_coupling_eV": 0.44, "spin_orbit_coupling_included": true, "bare_ionisation_energy_eV": 4.61, "bare_electron_affinity_eV": 3.94}, "fit": "3 cells of Ge(100) on 4 of BeO(10-10), with [001] along [1-210], in 47.0 Å² and 166 atoms; the film is strained by +2.9% and −5.0% in the plane and +1.3% along its normal", "values": {"valence_offset_eV": 4.7, "conduction_offset_eV": -4.22, "work_of_separation_J_per_m2": 0.69, "shortest_distance_across_A": 2.1, "interface_dipole_eV": 0.84, "alignment": "straddling (type I), with the lower conduction edge in Ge and the higher valence edge in Ge"}, "standard_errors": {}, "definitions": {"valence_offset_eV": "The film's valence edge less the substrate's.", "conduction_offset_eV": "The film's conduction edge less the substrate's.", "work_of_separation_J_per_m2": "The energy to part the interface into two relaxed slabs, with the film still strained.", "shortest_distance_across_A": "The shortest distance between an atom of the substrate and one of the film.", "interface_dipole_eV": "How far joining raises the film's levels against the substrate's, from where a common vacuum level puts them."}, "search": ["the learned potential PET-MAD, with D3's dispersion, relaxed 32 placings, and has a work of separation of 0.86 J/m² for this one", "BeO ends, before relaxing and in one cell of its face, in BeO, BeO at 0.8 Å, BeO at 2.3 Å", "Ge ends, before relaxing and in one cell of its face, in Ge, Ge at 1.4 Å, Ge at 2.8 Å", "the far face of Ge, away from the interface, is capped with hydrogen, which the count of atoms includes"], "other_endings": [], "bonding": "shortest distance across 2.10 Å (Ge–O, the film's atom first); contacts within 1.17 times their covalent radii and 0.7 Å of both atoms' shortest: Ge–O 2.1 per nm² at 2.10 Å, Ge–Be 2.1 per nm² at 2.29 Å", "structure": {"cell_A": [[-5.377, 0.0, 0.0], [-2.689, -8.732, 0.0], [0.0, 0.0, 53.76]], "symbols": "Be O Be O Be O Be O Be O Be O Be O Be O Be O Be O Be O Be O Be O Be O Be O Be O Be O Be O Be O Be O Be O Be O Be O Be O Be O Be O Be O Be O Be O Be O Be O Be O Be O Be O Be O Be O Be O Be O Be O Be O Be O Be O Be O Be O Be O Be O Be O Be O Be O Be O Be O Be O Be O Be O Be O Be O Ge Ge Ge Ge Ge Ge Ge Ge Ge Ge Ge Ge Ge Ge Ge Ge H H Ge Ge Ge Ge Ge Ge Ge Ge Ge Ge Ge Ge Ge Ge Ge Ge H H Ge Ge Ge Ge Ge Ge Ge Ge Ge Ge Ge Ge Ge Ge Ge Ge H H", "substrate_atoms": 112, "positions_from_the_learned_potential_A": [[-2.69, -0.14, 7.61], [-2.69, -1.62, 7.39], [-4.03, -2.17, 8.02], [-4.04, -3.83, 8.09], [-4.03, -0.02, 9.71], [-4.03, -1.64, 9.68], [-2.69, -2.17, 10.43], [-2.69, -3.83, 10.44], [-2.69, -0.0, 11.99], [-2.69, -1.65, 11.99], [-4.03, -2.18, 12.77], [-4.03, -3.83, 12.77], [-4.03, -0.0, 14.32], [-4.03, -1.65, 14.32], [-2.69, -2.18, 15.1], [-2.69, -3.83, 15.1], [-2.69, -0.0, 16.65], [-2.69, -1.65, 16.65], [-4.03, -2.18, 17.42], [-4.03, -3.83, 17.42], [-6.72, -8.72, 18.96], [-4.04, -1.64, 18.98], [-5.39, -2.19, 19.7], [-5.36, -3.82, 19.76], [-5.42, -8.71, 21.3], [-2.71, -1.64, 21.27], [-4.04, -2.23, 21.81], [-4.04, -3.76, 22.18], [-5.38, -0.14, 7.61], [-5.38, -1.62, 7.39], [-1.35, -2.17, 8.02], [-1.35, -3.83, 8.09], [-1.34, -0.02, 9.71], [-1.35, -1.64, 9.68], [-5.38, -2.17, 10.43], [-5.38, -3.83, 10.44], [-5.38, -0.0, 11.99], [-5.38, -1.65, 11.99], [-1.34, -2.18, 12.77], [-1.34, -3.83, 12.77], [-1.34, -0.0, 14.32], [-1.34, -1.65, 14.32], [-5.38, -2.18, 15.1], [-5.38, -3.83, 15.1], [-5.38, -0.0, 16.65], [-5.38, -1.65, 16.65], [-1.34, -2.18, 17.42], [-1.34, -3.83, 17.42], [-4.03, -8.72, 18.96], [-1.35, -1.65, 18.98], [-2.69, -2.2, 19.69], [-2.71, -3.83, 19.77], [-8.02, -8.71, 21.34], [-5.39, -1.63, 21.34], [-1.38, -2.25, 21.94], [-1.34, -3.77, 22.02], [-2.69, -4.51, 7.61], [-2.69, -5.99, 7.39], [-4.03, -6.54, 8.02], [-4.04, -8.19, 8.09], [-4.03, -4.38, 9.71], [-4.03, -6.01, 9.68], [-2.69, -6.54, 10.43], [-2.69, -8.2, 10.44], [-2.69, -4.37, 11.99], [-2.69, -6.02, 11.99], [-4.03, -6.55, 12.77], [-4.03, -8.2, 12.77], [-4.03, -4.37, 14.32], [-4.03, -6.02, 14.32], [-2.69, -6.55, 15.1], [-2.69, -8.2, 15.1], [-2.69, -4.37, 16.65], [-2.69, -6.02, 16.65], [-4.03, -6.55, 17.42], [-4.03, -8.2, 17.42], [-4.03, -4.37, 18.96], [-4.02, -6.01, 18.98], [-5.38, -6.56, 19.7], [-5.36, -8.19, 19.73], [-2.65, -4.36, 21.37], [-2.69, -6.0, 21.36], [-4.03, -6.66, 21.81], [-4.02, -8.2, 22.1], [-5.38, -4.51, 7.61], [-5.38, -5.99, 7.39], [-6.72, -6.54, 8.02], [-6.72, -8.19, 8.09], [-6.72, -4.38, 9.71], [-6.72, -6.01, 9.68], [-5.38, -6.54, 10.43], [-5.38, -8.2, 10.44], [-5.38, -4.37, 11.99], [-5.38, -6.02, 11.99], [-6.72, -6.55, 12.77], [-6.72, -8.2, 12.77], [-6.72, -4.37, 14.32], [-6.72, -6.02, 14.32], [-5.38, -6.55, 15.1], [-5.38, -8.2, 15.1], [-5.38, -4.37, 16.65], [-5.38, -6.02, 16.65], [-6.72, -6.55, 17.42], [-6.72, -8.2, 17.42], [-1.35, -4.36, 18.97], [-6.72, -6.0, 18.99], [-2.67, -6.56, 19.72], [-2.7, -8.19, 19.75], [-5.42, -4.35, 21.33], [-5.34, -6.0, 21.28], [-6.68, -6.63, 22.03], [-6.71, -8.18, 22.0], [-2.42, -7.63, 45.42], [-3.77, -0.36, 44.02], [-5.12, -1.82, 42.6], [-1.08, -0.36, 41.17], [-2.43, -7.64, 39.73], [-3.77, -6.18, 38.3], [-5.12, -7.64, 36.87], [-1.08, -0.36, 35.44], [-2.43, -7.64, 34.0], [-3.77, -0.36, 32.57], [-5.12, -1.82, 31.14], [-1.08, -0.36, 29.71], [-2.38, -7.69, 28.29], [-3.77, -0.4, 26.76], [-5.17, -1.75, 25.19], [-1.66, -0.63, 23.91], [-3.37, -8.34, 46.37], [-6.84, -6.92, 46.35], [-2.42, -1.81, 45.42], [-1.09, -3.27, 44.02], [-2.43, -4.73, 42.6], [-3.77, -3.27, 41.17], [-2.43, -1.82, 39.73], [-3.77, -0.36, 38.3], [-5.12, -1.82, 36.87], [-3.77, -3.27, 35.44], [-2.43, -1.82, 34.0], [-1.08, -3.27, 32.57], [-2.43, -4.73, 31.14], [-3.77, -3.27, 29.71], [-2.44, -1.8, 28.28], [-1.09, -3.17, 26.8], [-2.45, -4.71, 25.49], [-4.43, -3.98, 24.18], [-3.37, -2.52, 46.37], [-1.46, -1.1, 46.35], [-5.11, -4.72, 45.42], [-3.77, -6.18, 44.02], [-5.12, -7.64, 42.6], [-6.46, -6.18, 41.17], [-5.12, -4.73, 39.73], [-1.08, -3.27, 38.3], [-2.43, -4.73, 36.87], [-6.46, -6.18, 35.44], [-5.12, -4.73, 34.0], [-3.77, -6.18, 32.57], [-5.12, -7.64, 31.14], [-6.46, -6.18, 29.71], [-5.13, -4.71, 28.25], [-3.71, -6.23, 26.91], [-5.09, -7.58, 25.44], [-6.19, -5.83, 24.13], [-6.06, -5.43, 46.37], [-4.15, -4.01, 46.35]], "relaxed_positions_A": [[-2.69, -0.14, 7.61], [-2.69, -1.62, 7.39], [-4.03, -2.17, 8.02], [-4.04, -3.83, 8.09], [-4.03, -0.02, 9.71], [-4.03, -1.64, 9.68], [-2.69, -2.17, 10.43], [-2.69, -3.83, 10.44], [-2.69, -0.0, 11.99], [-2.69, -1.65, 11.99], [-4.03, -2.18, 12.77], [-4.03, -3.83, 12.77], [-4.03, -0.0, 14.32], [-4.03, -1.65, 14.32], [-2.69, -2.18, 15.1], [-2.69, -3.83, 15.1], [-2.69, -0.0, 16.65], [-2.69, -1.65, 16.65], [-4.03, -2.18, 17.42], [-4.03, -3.83, 17.42], [-6.72, -8.72, 18.98], [-4.04, -1.65, 18.98], [-5.39, -2.19, 19.73], [-5.37, -3.82, 19.76], [-5.4, -8.71, 21.34], [-2.72, -1.65, 21.27], [-4.04, -2.23, 21.87], [-4.04, -3.77, 22.18], [-5.38, -0.14, 7.61], [-5.38, -1.62, 7.39], [-1.35, -2.17, 8.02], [-1.35, -3.83, 8.09], [-1.34, -0.02, 9.71], [-1.35, -1.64, 9.68], [-5.38, -2.17, 10.43], [-5.38, -3.83, 10.44], [-5.38, -0.0, 11.99], [-5.38, -1.65, 11.99], [-1.34, -2.18, 12.77], [-1.34, -3.83, 12.77], [-1.34, -0.0, 14.32], [-1.34, -1.65, 14.32], [-5.38, -2.18, 15.1], [-5.38, -3.83, 15.1], [-5.38, -0.0, 16.65], [-5.38, -1.65, 16.65], [-1.34, -2.18, 17.42], [-1.34, -3.83, 17.42], [-4.03, -8.72, 18.98], [-1.35, -1.65, 18.98], [-2.69, -2.2, 19.71], [-2.71, -3.84, 19.77], [-8.04, -8.71, 21.36], [-5.39, -1.64, 21.34], [-1.39, -2.25, 21.97], [-1.35, -3.78, 22.02], [-2.69, -4.51, 7.61], [-2.69, -5.99, 7.39], [-4.03, -6.54, 8.02], [-4.04, -8.19, 8.09], [-4.03, -4.38, 9.71], [-4.03, -6.01, 9.68], [-2.69, -6.54, 10.43], [-2.69, -8.2, 10.44], [-2.69, -4.37, 11.99], [-2.69, -6.02, 11.99], [-4.03, -6.55, 12.77], [-4.03, -8.2, 12.77], [-4.03, -4.37, 14.32], [-4.03, -6.02, 14.32], [-2.69, -6.55, 15.1], [-2.69, -8.2, 15.1], [-2.69, -4.37, 16.65], [-2.69, -6.02, 16.65], [-4.03, -6.55, 17.42], [-4.03, -8.2, 17.42], [-4.03, -4.36, 18.99], [-4.02, -6.01, 18.97], [-5.38, -6.56, 19.71], [-5.37, -8.19, 19.73], [-2.66, -4.37, 21.41], [-2.69, -6.01, 21.36], [-4.03, -6.67, 21.84], [-4.03, -8.19, 22.07], [-5.38, -4.51, 7.61], [-5.38, -5.99, 7.39], [-6.72, -6.54, 8.02], [-6.72, -8.19, 8.09], [-6.72, -4.38, 9.71], [-6.72, -6.01, 9.68], [-5.38, -6.54, 10.43], [-5.38, -8.2, 10.44], [-5.38, -4.37, 11.99], [-5.38, -6.02, 11.99], [-6.72, -6.55, 12.77], [-6.72, -8.2, 12.77], [-6.72, -4.37, 14.32], [-6.72, -6.02, 14.32], [-5.38, -6.55, 15.1], [-5.38, -8.2, 15.1], [-5.38, -4.37, 16.65], [-5.38, -6.02, 16.65], [-6.72, -6.55, 17.42], [-6.72, -8.2, 17.42], [-1.35, -4.36, 18.99], [-6.72, -6.01, 18.98], [-2.68, -6.55, 19.74], [-2.7, -8.19, 19.74], [-5.42, -4.36, 21.36], [-5.35, -6.01, 21.26], [-6.68, -6.63, 22.06], [-6.71, -8.18, 21.99], [-2.36, -7.67, 45.47], [-3.71, -0.4, 44.07], [-5.05, -1.85, 42.65], [-1.02, -0.4, 41.21], [-2.36, -7.68, 39.78], [-3.71, -6.22, 38.35], [-5.05, -7.68, 36.92], [-1.02, -0.4, 35.48], [-2.36, -7.68, 34.05], [-3.71, -0.4, 32.62], [-5.05, -1.86, 31.19], [-1.02, -0.4, 29.75], [-2.32, -7.73, 28.35], [-3.71, -0.44, 26.83], [-5.1, -1.81, 25.26], [-1.64, -0.73, 24.05], [-3.31, -8.37, 46.42], [-6.78, -6.95, 46.4], [-2.36, -1.85, 45.47], [-1.02, -3.31, 44.07], [-2.36, -4.76, 42.65], [-3.71, -3.31, 41.21], [-2.36, -1.86, 39.78], [-3.71, -0.4, 38.35], [-5.05, -1.86, 36.92], [-3.71, -3.31, 35.48], [-2.36, -1.86, 34.05], [-1.02, -3.31, 32.62], [-2.36, -4.77, 31.19], [-3.71, -3.31, 29.75], [-2.38, -1.83, 28.33], [-1.05, -3.22, 26.87], [-2.39, -4.77, 25.53], [-4.38, -4.03, 24.24], [-3.31, -2.55, 46.42], [-1.4, -1.13, 46.4], [-5.05, -4.76, 45.47], [-3.71, -6.22, 44.07], [-5.05, -7.68, 42.65], [-6.4, -6.22, 41.21], [-5.05, -4.77, 39.78], [-1.02, -3.31, 38.35], [-2.36, -4.77, 36.92], [-6.4, -6.22, 35.48], [-5.05, -4.77, 34.05], [-3.71, -6.22, 32.62], [-5.05, -7.68, 31.19], [-6.4, -6.22, 29.75], [-5.07, -4.76, 28.29], [-3.65, -6.27, 26.97], [-5.04, -7.62, 25.5], [-6.14, -5.89, 24.16], [-5.99, -5.46, 46.42], [-4.09, -4.04, 46.4]], "largest_force_eV_per_A": 0.063}, "notes_on_the_results": {"warnings": ["Alone, the slab of Ge has rearranged, moving an atom of Ge by 1.3 Å, much as in the joined cell. Its bare levels are that slab's, and the work is measured against it."]}, "run_times": ["structure search with the learned potential PET-MAD and D3 (166 atoms): 376 s on 16 vCPUs (AMD EPYC).", "r²SCAN+rVV10 potentials and edges of a bulk crystal in our DFT code, 2 runs (2 to 4 atoms): 3 s each on 16 vCPUs (AMD EPYC).", "HSE06 band edges of a bulk crystal in our DFT code, 2 runs (2 to 4 atoms): 4 s each on 16 vCPUs (AMD EPYC).", "r²SCAN+rVV10 relaxation of a slab in our DFT code, 3 runs (54 to 166 atoms): 48 to 400 s each on 16 vCPUs (AMD EPYC).", "r²SCAN+rVV10 single point of a slab in our DFT code, 3 runs (54 to 166 atoms): 52 to 191 s each on 16 vCPUs (AMD EPYC)."]}